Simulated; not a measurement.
{"formula": "Zr5Mn4Ni", "space_group": "P4/mmm", "property": "magnetic ground state among collinear orders", "method": {"name": "r²SCAN", "program": "dft", "known_error": "On metals of V to Ni other than oxides and halides in our tests, it told rightly whether a magnet has a net moment or is an antiferromagnet in 82 of 96, made strong magnets' net moments 14% too large on average, and gave moments to 13 of 22 that have no magnetic order. Its competing phases and elements may have used any of our builds. Put on one zero, their energies agreed within 0.13 meV per atom in nine of ten, but about one magnetic run in fifty ended in another state."}, "notes": ["The moments are spins alone, and a site's is that within a sphere whose radius is about 0.4 of its atom's shortest bond.", "A label such as Zr1 counts that element's sites, in the structure's order.", "Moments that are too large can reverse the polarisation's sign, as they do in iron.", "In our tests r²SCAN made most magnetic metals' net moments too large, a few by over half. A weak moment can be several times too large, and even a large one may not be real.", "r²SCAN's large moments on Mn made several metals' volumes over 5% too large in our tests."], "caution": "Some of these results are doubtful; see the notes after them.", "structure": {"cell": {"a": 3.09, "c": 19.211}, "sites": [["Zr", "1a", 0, 0, 0], ["Zr", "2g", 0, 0, 0.2056], ["Zr", "2g", 0, 0, 0.4116], ["Mn", "2h", 0.5, 0.5, 0.1044], ["Mn", "2h", 0.5, 0.5, 0.3099], ["Ni", "1d", 0.5, 0.5, 0.5]], "relaxed_in": "r²SCAN", "starting_structure": "a guess, made by putting other elements into a known structure and scaling its cell"}, "values": {"magnetic_order": "ferrimagnetic", "kind_of_order_is_decided_in_this_method": false, "net_moment_μB_per_formula_unit": 0.57, "magnetisation_T": 0.036, "site_moments_μB": {"Zr1": -0.72, "Zr2": -0.04, "Zr3": 0.43, "Mn1": 3.64, "Mn2": -3.63, "Ni": 0.34}, "spin_polarisation_at_fermi_level_percent": -3, "list_of_orders": [{"order": "parallel spins on Mn1 and Mn2 with Zr1, Zr2 and Ni opposed", "energy_meV_per_magnetic_atom": 0}, {"order": "spins opposed in none of the Mn1–Mn1 pairs at 3.15 Å, all at 3.87 Å, none of the Mn1–Mn2 pairs at 3.88 Å and none of the Mn2–Mn2 pairs at 7.06 Å", "energy_meV_per_magnetic_atom": 1.8}, {"order": "the ground state's order (spins opposed in none of the Mn1–Mn1 pairs at 3.15 Å, none at 3.87 Å, all of the Mn1–Mn2 pairs at 3.88 Å and none of the Mn2–Mn2 pairs at 7.06 Å)", "energy_meV_per_magnetic_atom": 9.9}, {"order": "spins opposed in all of the Mn1–Mn1 pairs at 3.15 Å, all at 3.87 Å, all of the Mn1–Mn2 pairs at 3.88 Å and all of the Mn2–Mn2 pairs at 7.06 Å", "energy_meV_per_magnetic_atom": 297}]}, "ground_state": {"method": "r²SCAN", "program": "dft", "energy_above_hull_meV_per_atom": 115}, "notes_on_the_results": {"notes": ["By their coarse meshes of k-points, the list's energies can be several meV off.", "The polarisation is averaged over about 0.1 eV, and is negative since it favours the minority spin.", "The crystal's relaxation moved far from the starting structure.", "The magnetic order is undecided, since the lowest states are too close to rank with confidence. One of them has opposed spins and no net moment, and the values are for another. Spins are parallel out to 3.09 Å, and opposed in all of the Mn1–Mn2 pairs at 3.95 Å and in none of the Mn1–Mn1 pairs at 4.01 Å.", "This is the lowest state found from 32 collinear starts. The list's distances and energies, per Mn, are from rougher runs with fewer k-points, on the structure relaxed from parallel spins. With the two compared states relaxed and with the full k-points, this state lies 3.9 meV per Mn below the state whose large Mn spins are parallel. The list leaves out further states, from +11.5 up.", "This order ends lower than in the list, after a relaxation that strains the crystal by up to 2.7%."]}}